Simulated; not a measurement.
{"series": "Competing phases: perovskite SrTiO₃ with n times 1 Ca for Sr and 1 Zr for Ti, with its cations in a quasi-random order, stress-free", "what_changes": "the share", "about": "These values are gathered from the members' own records, and the series may have further members that aren't given here. A pair of members is compared in the methods that have both. The methods disagree on it if two put it in opposite orders, each by more than any stated margin, and it's otherwise too close to tell if one is within that margin. Signs are counted likewise. A percentage is null where the mean size is within the margin. Agreement between methods doesn't show that they're right.", "quantities": [{"quantity": "its energy over the compounds into which it could split, in meV per formula unit", "methods_and_checks": ["DFT in VASP at 0 K, in small ordered cells, from structures that the learned potential PET-MAD proposed. Each functional has its own relaxations, but for HSE06, which is on the r²SCAN+rVV10 structures. For such cells it has no check against measurements. A doped cell is one arrangement in one shape of cell, either of which can decide the sign of a change."], "members": [{"member": "n = 1 in 8 formula units, Sr₇CaTi₇ZrO₂₄", "r²SCAN+rVV10": 76.9, "PBEsol": 67.1, "LDA": 78.1, "HSE06": 69.9}, {"member": "n = 2 in 8 formula units, Sr₆Ca₂Ti₆Zr₂O₂₄", "note": "As the cell repeats, its added Ca and Zr atoms form endless rows of sites under 4 Å apart. ", "r²SCAN+rVV10": 116.6, "PBEsol": 101.7, "LDA": 118.7, "HSE06": 104.6}, {"member": "n = 4 in 8 formula units, Sr₄Ca₄Ti₄Zr₄O₂₄", "note": "As the cell repeats, its added Ca and Zr atoms form an endless network of sites under 4 Å apart. ", "r²SCAN+rVV10": 157.4, "PBEsol": 140.4, "LDA": 157.6, "HSE06": 144.4}, {"member": "n = 6 in 8 formula units, Sr₂Ca₆Ti₂Zr₆O₂₄", "note": "As the cell repeats, its remaining Sr and Ti atoms form endless rows of sites under 4 Å apart. ", "r²SCAN+rVV10": 110.1, "PBEsol": 97.6, "LDA": 109.9, "HSE06": 99.9}], "agreement": {"margin": 1.5, "all methods": {"on_each_member's_sign": {"agree": 4, "disagree": 0}, "on_each_pair's_order": {"agree": 6, "disagree": 0}}, "PBEsol against r²SCAN+rVV10": {"on_each_member's_sign": {"agree": 4, "disagree": 0}, "on_each_pair's_order": {"agree": 6, "disagree": 0}, "mean_difference": -13.6, "mean_absolute_difference_as_percent_of_the_mean_size": 11.8, "mean_absolute_difference_in_changes_between_members_as_percent_of_their_mean_size": 9.7}, "LDA against r²SCAN+rVV10": {"on_each_member's_sign": {"agree": 4, "disagree": 0}, "on_each_pair's_order": {"agree": 6, "disagree": 0}, "mean_difference": 0.825, "mean_absolute_difference_as_percent_of_the_mean_size": 0.8, "mean_absolute_difference_in_changes_between_members_as_percent_of_their_mean_size": 3.2}, "HSE06 against r²SCAN+rVV10": {"on_each_member's_sign": {"agree": 4, "disagree": 0}, "on_each_pair's_order": {"agree": 6, "disagree": 0}, "mean_difference": -10.5, "mean_absolute_difference_as_percent_of_the_mean_size": 9.2, "mean_absolute_difference_in_changes_between_members_as_percent_of_their_mean_size": 8.0}}}]}